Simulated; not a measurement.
{"formula": "Ca3YRhO6", "space_group": "R-3c", "property": "orbital make-up of the electronic states", "method": {"name": "r²SCAN, with Löwdin's projections of the states", "program": "our DFT code", "known_error": "In our tests on 61 crystals, our DFT code and VASP agreed within 0.05 eV on a centre and 1 point on a share nine times in ten, but another choice of orbitals often changes a share by 10 to 60% of itself, and typically moves a centre by 0.1 eV, or by 0.3 for an early metal's d and 0.7 for a metal's p."}, "notes": ["Our DFT code projects the states on free atoms' orbitals, made orthogonal by Löwdin's method, and our own script averages over energy, so counts and shares are approximate.", "A shell's centre is the mean energy of the middle 80% of its filled states, over all its element's atoms, and its marks are the means around their 10% and 90% points. Its count includes its share of the bonds, so a formally empty shell has one too.", "What a shell has below the lowest energy that is counted, as in the 2s bands of N, O and F, is left out, so its count can be short.", "Energies are from the valence-band top, and states are counted down to −12 eV. A shell may have gaps between its marks, so its centre is a mean and needn't be a level. Weight in a distant band can pull a mark far out, and the centre too.", "The shares of the highest filled and the lowest empty state are means over any states that are degenerate with them. Those within 0.3 eV can differ, since a flatter band nearby can outweigh that state.", "The rest of the states lies in shells that aren't named, such as most elements' outer s, or in no orbital, as between the atoms. Most metals' empty p shells aren't projected on, so their neighbours' counts and shares take in part of that weight.", "The empty d shell of Ca is projected on for the shares, and not for the counts.", "The d shells of Ca and Y are wide enough to take in part of the neighbours' states, so their weight in the filled states can be too high.", "The remaining notes are on the crystal's structure and ground state.", "In our tests on compounds of Rh, Ir, Pd, Pt or Au with oxygen or a halogen, the gap in r²SCAN was typically 30 to 50% narrower than HSE06's, which may itself be too wide."], "values": {"filled_shells": {"Y 4d": {"electrons_per_atom": 1.3, "centre_eV": -3.68, "lower_mark_eV": -5.3, "upper_mark_eV": -1.6}, "Rh 4d": {"electrons_per_atom": 7.3, "centre_eV": -2.65, "lower_mark_eV": -5.2, "upper_mark_eV": -0.2}, "O 2p": {"electrons_per_atom": 5.1, "centre_eV": -3.2, "lower_mark_eV": -5.0, "upper_mark_eV": -1.4}}, "shares_within_0.3_eV_of_the_valence_band_top_percent": {"Rh 4d": 57, "O 2p": 38, "Ca 3d": 2, "Y 4d": 1, "the rest": 2}, "shares_within_0.3_eV_of_the_conduction_band_bottom_percent": {"Rh 4d": 53, "O 2p": 31, "Ca 3d": 7, "Y 4d": 1, "the rest": 8}, "shares_of_the_highest_filled_state_percent": {"Rh 4d": 55, "O 2p": 41, "Ca 3d": 1, "the rest": 3}, "shares_of_the_lowest_empty_state_percent": {"Rh 4d": 53, "O 2p": 27, "Ca 3d": 10, "Y 4d": 3, "the rest": 8}}, "structure": {"cell": {"a": 9.339, "c": 11.086}, "sites": [["Ca", "18e", 0.3682, 0, 0.25], ["Y", "6a", 0, 0, 0.25], ["Rh", "6b", 0, 0, 0], ["O", "36f", 0.0281, 0.1894, 0.3892]], "relaxed_in": "r²SCAN", "starting_structure": "a guess, made by putting other elements into a known structure and scaling its cell"}, "ground_state": {"method": "r²SCAN", "program": "our DFT code", "energy_above_hull_meV_per_atom": 37, "magnetic_order": "none"}, "run_times": {"this_property": ["Our DFT code, r²SCAN single point with density of states, 2 runs (22 atoms, 4×4×4 k-mesh, 9×9×9 k-mesh for the density of states): 18 to 21 s each on 16 vCPUs (AMD EPYC).", "Of these, the runs added for the analysis of the shells (methods run: r²SCAN) used 4.8 vCPU-minutes.", "Of these, the runs added for the analysis of the band edges (methods run: r²SCAN) used 5.6 vCPU-minutes.", "A calculation may also rest on runs that weren't added for it."]}}